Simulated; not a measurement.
{"formula": "GaVSe3", "space_group": "Pnma", "property": "orbital make-up of the electronic states", "method": {"name": "r²SCAN, with Löwdin's projections of the states", "program": "our DFT code", "known_error": "In our tests on 61 crystals, our DFT code and VASP agreed within 0.05 eV on a centre and 1 point on a share nine times in ten, but another choice of orbitals often changes a share by 10 to 60% of itself, and typically moves a centre by 0.1 eV, or by 0.3 for an early metal's d and 0.7 for a metal's p."}, "notes": ["Our DFT code projects the states on free atoms' orbitals, made orthogonal by Löwdin's method, and our own script averages over energy, so counts and shares are approximate.", "A shell's centre is the mean energy of the middle 80% of its filled states, over all its element's atoms, and its marks are the means around their 10% and 90% points. Its count includes its share of the bonds, so a formally empty shell has one too.", "Energies are from the valence-band top, and states are counted down to −17 eV. A shell may have gaps between its marks, so its centre is a mean and needn't be a level. Weight in a distant band can pull a mark far out, and the centre too.", "The shares of the highest filled and the lowest empty state are means over any states that are degenerate with them. Those within 0.3 eV can differ, since a flatter band nearby can outweigh that state.", "The rest of the states lies in shells that aren't named, such as most elements' outer s, or in no orbital, as between the atoms. Most metals' empty p shells aren't projected on, so their neighbours' counts and shares take in part of that weight.", "These states are calculated without spin–orbit coupling, which would split Se 4p.", "The remaining notes are on the crystal's structure and ground state.", "r²SCAN can choose the wrong magnetic order, or give one to a crystal that really has none."], "caution": "The crystal's structure or ground state is in some doubt; see the notes after the results.", "values": {"filled_shells": {"Ga 4s": {"electrons_per_atom": 1.0, "centre_eV": -7.48, "lower_mark_eV": -13.7, "upper_mark_eV": -4.0}, "Ga 4p": {"electrons_per_atom": 1.7, "centre_eV": null, "lower_mark_eV": null, "upper_mark_eV": -2.0}, "V 3d": {"electrons_per_atom": 3.6, "centre_eV": -1.59, "lower_mark_eV": -4.2, "upper_mark_eV": -0.4}, "Se 4p": {"electrons_per_atom": 4.5, "centre_eV": -2.73, "lower_mark_eV": -5.2, "upper_mark_eV": -1.1}}, "shares_within_0.3_eV_of_the_valence_band_top_percent": {"V 3d": 55, "Se 4p": 40, "Ga 4p": 2, "Ga 4s": 1, "the rest": 2}, "shares_within_0.3_eV_of_the_conduction_band_bottom_percent": {"V 3d": 72, "Se 4p": 22, "Ga 4s": 1, "the rest": 4}, "shares_of_the_highest_filled_state_percent": {"Se 4p": 58, "V 3d": 39, "Ga 4p": 1, "the rest": 1}, "shares_of_the_lowest_empty_state_percent": {"V 3d": 76, "Se 4p": 17, "Ga 4s": 1, "the rest": 5}}, "structure": {"cell": {"a": 10.257, "b": 3.702, "c": 12.777}, "sites": [["Ga", "4c", 0.2307, 0.25, 0.2044], ["V", "4c", 0.4021, 0.25, 0.8866], ["Se", "4c", 0.2699, 0.25, 0.3896], ["Se", "4c", 0.4144, 0.25, 0.6792], ["Se", "4c", 0.4207, 0.25, 0.0922]], "relaxed_in": "r²SCAN", "starting_structure": "a guess, made by putting other elements into another crystal's structure, and relaxing or resizing it with learned potentials"}, "ground_state": {"method": "r²SCAN", "program": "our DFT code", "energy_above_hull_meV_per_atom": 18, "magnetic_order": "antiferromagnetic", "kind_of_order_is_decided_in_this_method": false}, "notes_on_the_results": {"notes": ["Part of Ga 4p lies far down, among the s bands, which pull its lower mark down to −13.1 eV, and can pull its centre too, which comes out at −6.13 eV, so neither is given as a value.", "The remaining notes are on the crystal's structure and ground state.", "The magnetic order is undecided, since the lowest states are too close to rank with confidence.", "Calculated moments can open a gap as narrow as this crystal's in one that is really a metal, as r²SCAN's do in TaSe₂, though a real gap may also be wider."]}, "run_times": {"this_property": ["Our DFT code, r²SCAN single point with density of states (20 atoms, 120 k-points, 450-point k-mesh for the density of states, spin-polarised): 4.1 min on 16 vCPUs (AMD EPYC)."]}}